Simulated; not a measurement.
{"material": "I4/mcm Ba₃TiS₅(001) on P4/nmm SnO(001)", "family": "junctions of semiconductors and insulators", "design": {"substrate": "SnO", "film": "Ba3TiS5", "fit": 1}, "method": "One abrupt interface between two stoichiometric slabs in vacuum, at 0 K, with the film strained to the substrate. Indices are on the axes of each space group's standard setting. Each crystal was relaxed beforehand in r²SCAN+rVV10 in VASP. The learned potential PET-MAD ranked its faces and endings, and with D3 chose the arrangement, and but for magnetic metals and some other magnets set the film's thinning and inner displacements and each slab's far face, which DFT holds as they are. r²SCAN+rVV10 in our DFT code (PAW, 480 eV, dipole correction) relaxed up to 6 Å on each side of the interface, and the same atoms of each slab alone, for up to three pairs of endings. The values are those of the pair with the highest work of separation less the cost of its two cuts, which is the potential's less what the bare slabs gain in DFT. Band edges are those of the unstrained bulk crystals in HSE06, plus any spin–orbit shift from r²SCAN in VASP, lined up by the atoms' potentials in each slab's middle, and followed to the interface along any field there.", "check_against_measurements": {"summary": "The valence offsets were compared with published measurements on 103 pairs, whatever face was measured, and the conduction offsets on 40, many of them derived from measured gaps. They were 0.91 and 0.93 eV off (root mean square). Half of the valence offsets were within 0.38 eV, but 19 missed by over 1 eV, and the worst by 3.9 eV. Sorted afterwards, those with a face that is said to be made neutral by a partly filled plane, or with a warning of a field, did no better than predicting no change, and those with a gap of over 6 eV were about 1.2 eV off. The work and the dipole are unchecked. About a fifth of the library was added after this comparison: most of its magnets, ordered alloys and semimetals, every crystal of over 24 atoms, and those with Pr, Nd or a noble gas.", "properties": {"valence offset": {"bar": "missed, with a mean error in a change of 0.92 eV, against a bar of 0.35 and 1.76 for predicting no change", "least_change_taken_as_resolved": "0.95 eV"}, "conduction offset": {"bar": "missed, with a mean error in a change of 0.70 eV, against a bar of 0.35 and 1.42 for predicting no change", "least_change_taken_as_resolved": "0.95 eV"}}}, "known_limit": "Our DFT code often warns that a k-mesh, which is shifted off Γ, lacks the crystal's symmetry. For 107 bulk crystals with that warning, the HSE06 gaps were within 0.1 eV of VASP's. Its effect on the slabs is untested.", "warnings": ["Nothing tests how far the two crystals would react in time, or whether this interface could be grown. Other faces, endings or oxygen contents can give very different values."], "caution": "Some of these results are doubtful; see the notes after them.", "substrate": {"formula": "SnO", "space_group": "P4/nmm", "lattice_lengths_A": [3.797, 3.797, 4.771], "face": "(001)", "cells_in_the_ending": 1, "outer_planes_before_relaxing": "Sn, O₂ at 1.2 Å, Sn at 2.3 Å", "on_the_relaxed_bare_face": "each element's outermost atom lies at a depth of 0.0 Å for Sn and 1.2 Å for O", "hse06_gap_eV": 0.24, "r2scan_rvv10_gap_without_spin_orbit_coupling_eV": -0.01, "spin_orbit_coupling_included": true, "bare_ionisation_energy_eV": 4.37, "bare_electron_affinity_eV": 4.13}, "film": {"formula": "Ba3TiS5", "space_group": "I4/mcm", "lattice_lengths_A": [8.427, 8.427, 13.868], "face": "(001)", "cells_in_the_ending": 1, "outer_planes_before_relaxing": "Ba₂S, S₄ at 2.1 Å (the cut goes through a plane of Ba₄S₂, and leaves it partly filled, with Ba₂S)", "on_the_relaxed_bare_face": "each element's outermost atom lies at a depth of 0.0 Å for S, 0.2 Å for Ba and 3.5 Å for Ti", "note": "The lattice lengths are the unstrained crystal's, and the bare levels the strained film's.", "hse06_gap_eV": 2.2, "r2scan_rvv10_gap_without_spin_orbit_coupling_eV": 1.65, "spin_orbit_coupling_included": true, "bare_ionisation_energy_eV": 3.69, "bare_electron_affinity_eV": 1.48}, "fit": "1 cell of Ba₃TiS₅(001) on 5 of SnO(001), with [010] along [120], in 72.1 Å² and 154 atoms; the film is strained by +0.8% and +0.8% in the plane and −0.6% along its normal", "values": {"valence_offset_eV": -1.39, "conduction_offset_eV": 0.57, "work_of_separation_J_per_m2": 0.45, "shortest_distance_across_A": 2.57, "interface_dipole_eV": -2.07, "alignment": "straddling (type I), with the lower conduction edge in SnO and the higher valence edge in SnO"}, "standard_errors": {}, "definitions": {"valence_offset_eV": "The film's valence edge less the substrate's.", "conduction_offset_eV": "The film's conduction edge less the substrate's.", "work_of_separation_J_per_m2": "The energy to part the interface into two relaxed slabs, with the film still strained.", "shortest_distance_across_A": "The shortest distance between an atom of the substrate and one of the film.", "interface_dipole_eV": "How far joining raises the film's levels against the substrate's, from where a common vacuum level puts them."}, "search": ["the learned potential PET-MAD, with D3's dispersion, relaxed 32 placings, and has a work of separation of 0.45 J/m² for this one", "SnO ends, before relaxing and in one cell of its face, in Sn, O₂ at 1.2 Å, Sn at 2.3 Å", "Ba₃TiS₅ ends, before relaxing and in one cell of its face, in Ba₂S, S₄ at 2.1 Å (the cut goes through a plane of Ba₄S₂, and leaves it partly filled, with Ba₂S)"], "other_endings": [], "bonding": "shortest distance across 2.57 Å (S–Sn, the film's atom first); contacts within 1.17 times their covalent radii and 0.7 Å of both atoms' shortest: S–Sn 1.4 per nm² at 2.57 Å, Ba–Sn 5.5 per nm² at 3.41–3.82 Å", "structure": {"cell_A": [[3.797, 7.594, 0.0], [-7.594, 3.797, 0.0], [0.0, 0.0, 60.48]], "symbols": "Sn O O Sn Sn O O Sn Sn O O Sn Sn O O Sn Sn O O Sn Sn O O Sn Sn O O Sn Sn O O Sn Sn O O Sn Sn O O Sn Sn O O Sn Sn O O Sn Sn O O Sn Sn O O Sn Sn O O Sn Sn O O Sn Sn O O Sn Sn O O Sn Sn O O Sn Sn O O Sn Sn O O Sn Sn O O Sn Sn O O Sn Sn O O Sn Sn O O Sn Ba Ba S S S S S Ba Ba Ti Ti S S S S Ba Ba Ba Ba S S S S S S Ba Ba Ti Ti S S S S Ba Ba Ba Ba S S S S S S Ba Ba Ti Ti S S S S Ba Ba S", "substrate_atoms": 100, "positions_from_the_learned_potential_A": [[-3.8, 5.7, 7.65], [-3.8, 3.8, 8.81], [-1.9, 5.7, 8.81], [-1.9, 3.8, 9.96], [-3.8, 5.7, 12.55], [-3.8, 3.8, 13.7], [-1.9, 5.7, 13.7], [-1.9, 3.8, 14.86], [-3.8, 5.7, 17.32], [-3.8, 3.8, 18.47], [-1.9, 5.7, 18.47], [-1.9, 3.8, 19.63], [-3.8, 5.7, 22.09], [-3.8, 3.8, 23.24], [-1.9, 5.7, 23.24], [-1.9, 3.8, 24.4], [-3.74, 5.72, 27.1], [-3.78, 3.76, 28.26], [-1.87, 5.68, 28.47], [-1.91, 3.69, 29.31], [-3.8, 9.5, 7.65], [-3.8, 7.6, 8.81], [-1.9, 9.5, 8.81], [-1.9, 7.6, 9.96], [-3.8, 9.49, 12.55], [-3.8, 7.59, 13.7], [-1.9, 9.49, 13.7], [-1.9, 7.59, 14.86], [-3.8, 9.49, 17.32], [-3.8, 7.59, 18.47], [-1.9, 9.49, 18.47], [-1.9, 7.59, 19.63], [-3.8, 9.49, 22.09], [-3.8, 7.59, 23.24], [-1.9, 9.49, 23.24], [-1.9, 7.59, 24.4], [-3.79, 9.45, 27.02], [-3.98, 7.58, 28.04], [-1.97, 9.62, 28.09], [-1.55, 7.25, 29.96], [-0.0, 1.9, 7.65], [-0.01, 0.0, 8.81], [-5.7, 5.7, 8.81], [-5.7, 3.8, 9.96], [-0.0, 1.9, 12.55], [0.0, 0.0, 13.7], [-5.7, 5.7, 13.7], [-5.7, 3.8, 14.86], [-0.0, 1.9, 17.32], [0.0, 0.0, 18.47], [-5.7, 5.7, 18.47], [-5.7, 3.8, 19.63], [-0.0, 1.9, 22.09], [0.0, 0.0, 23.24], [-5.7, 5.7, 23.24], [-5.7, 3.8, 24.4], [-0.0, 1.87, 26.94], [-0.05, 0.03, 28.08], [-5.7, 5.6, 28.11], [-5.77, 3.76, 29.27], [-0.0, 5.7, 7.65], [-0.01, 3.8, 8.81], [1.89, 5.7, 8.81], [1.89, 3.8, 9.96], [-0.0, 5.7, 12.55], [-0.0, 3.8, 13.7], [1.9, 5.7, 13.7], [1.9, 3.8, 14.86], [-0.0, 5.7, 17.32], [-0.0, 3.8, 18.47], [1.9, 5.7, 18.47], [1.9, 3.8, 19.63], [-0.0, 5.7, 22.09], [-0.0, 3.8, 23.24], [1.9, 5.7, 23.24], [1.9, 3.8, 24.4], [0.01, 5.76, 27.22], [0.04, 3.77, 28.17], [1.9, 5.76, 28.33], [-5.67, 7.53, 29.26], [-3.8, 1.9, 7.65], [-0.01, 7.6, 8.81], [-1.9, 1.9, 8.81], [1.89, 7.6, 9.96], [-0.0, 9.49, 12.55], [-0.0, 7.59, 13.7], [-1.9, 1.9, 13.7], [1.9, 7.59, 14.86], [-0.0, 9.49, 17.32], [-0.0, 7.59, 18.47], [-1.9, 1.9, 18.47], [1.9, 7.59, 19.63], [-0.0, 9.49, 22.09], [-0.0, 7.59, 23.24], [-1.9, 1.9, 23.24], [1.9, 7.59, 24.4], [-0.1, 9.44, 27.1], [0.01, 7.68, 28.51], [-1.88, 1.9, 28.08], [2.0, 7.68, 29.37], [1.82, 7.97, 52.62], [-5.6, 7.4, 52.5], [0.1, 5.73, 52.83], [-4.36, 9.63, 50.74], [-0.13, 2.23, 50.79], [-3.47, 6.08, 50.59], [0.07, 9.17, 50.52], [-0.16, 5.99, 49.31], [-5.69, 4.03, 49.05], [-1.89, 2.1, 49.35], [-3.86, 7.89, 49.35], [2.38, 8.05, 47.9], [-5.6, 7.39, 47.99], [-2.37, 3.85, 48.0], [-2.19, 8.37, 47.92], [-3.22, 6.0, 45.87], [-4.45, 9.69, 45.88], [0.02, 9.13, 45.87], [-0.09, 2.77, 45.87], [-5.73, 4.05, 45.87], [-0.04, 5.95, 45.87], [-2.5, 3.84, 43.78], [-2.14, 8.41, 43.78], [2.43, 8.06, 43.78], [-5.53, 7.29, 43.78], [-5.73, 4.05, 42.43], [-0.04, 5.95, 42.43], [-3.83, 7.85, 42.43], [-1.93, 2.15, 42.43], [-3.27, 6.16, 41.08], [0.17, 9.18, 41.07], [-4.4, 9.54, 41.07], [-0.25, 2.72, 41.07], [2.48, 7.9, 38.98], [-2.55, 3.99, 38.98], [-5.68, 7.23, 38.98], [-1.99, 8.46, 38.98], [-0.04, 5.95, 38.98], [-5.73, 4.05, 38.98], [-4.43, 9.52, 36.94], [-0.26, 2.7, 36.95], [-3.27, 6.21, 36.87], [0.22, 9.11, 36.86], [-0.11, 5.95, 35.73], [-5.71, 4.01, 35.8], [-1.88, 2.12, 35.49], [-3.85, 7.9, 35.48], [2.75, 8.09, 34.12], [-5.64, 7.43, 34.16], [-2.42, 3.9, 34.28], [-2.21, 8.65, 34.19], [-4.48, 9.51, 32.16], [-0.33, 2.94, 32.24], [0.08, 5.86, 31.35]], "relaxed_positions_A": [[-3.8, 5.7, 7.65], [-3.8, 3.8, 8.81], [-1.9, 5.7, 8.81], [-1.9, 3.8, 9.96], [-3.8, 5.7, 12.55], [-3.8, 3.8, 13.7], [-1.9, 5.7, 13.7], [-1.9, 3.8, 14.86], [-3.8, 5.7, 17.32], [-3.8, 3.8, 18.47], [-1.9, 5.7, 18.47], [-1.9, 3.8, 19.63], [-3.8, 5.7, 22.09], [-3.8, 3.8, 23.24], [-1.9, 5.7, 23.24], [-1.9, 3.8, 24.4], [-3.74, 5.72, 27.05], [-3.77, 3.77, 28.23], [-1.86, 5.68, 28.44], [-1.91, 3.69, 29.27], [-3.8, 9.5, 7.65], [-3.8, 7.6, 8.81], [-1.9, 9.5, 8.81], [-1.9, 7.6, 9.96], [-3.8, 9.49, 12.55], [-3.8, 7.59, 13.7], [-1.9, 9.49, 13.7], [-1.9, 7.59, 14.86], [-3.8, 9.49, 17.32], [-3.8, 7.59, 18.47], [-1.9, 9.49, 18.47], [-1.9, 7.59, 19.63], [-3.8, 9.49, 22.09], [-3.8, 7.59, 23.24], [-1.9, 9.49, 23.24], [-1.9, 7.59, 24.4], [-3.8, 9.45, 26.98], [-3.98, 7.58, 28.01], [-1.97, 9.63, 28.06], [-1.55, 7.25, 29.93], [-0.0, 1.9, 7.65], [-0.01, 0.0, 8.81], [-5.7, 5.7, 8.81], [-5.7, 3.8, 9.96], [0.0, 1.9, 12.55], [0.0, 0.0, 13.7], [-5.7, 5.7, 13.7], [-5.7, 3.8, 14.86], [0.0, 1.9, 17.32], [0.0, 0.0, 18.47], [-5.7, 5.7, 18.47], [-5.7, 3.8, 19.63], [0.0, 1.9, 22.09], [0.0, 0.0, 23.24], [-5.7, 5.7, 23.24], [-5.7, 3.8, 24.4], [0.0, 1.88, 26.88], [-0.05, 0.04, 28.04], [-5.7, 5.6, 28.07], [-5.77, 3.77, 29.23], [-0.0, 5.7, 7.65], [-0.01, 3.8, 8.81], [1.89, 5.7, 8.81], [1.89, 3.8, 9.96], [0.0, 5.7, 12.55], [0.0, 3.8, 13.7], [1.9, 5.7, 13.7], [1.9, 3.8, 14.86], [0.0, 5.7, 17.32], [0.0, 3.8, 18.47], [1.9, 5.7, 18.47], [1.9, 3.8, 19.63], [0.0, 5.7, 22.09], [0.0, 3.8, 23.24], [1.9, 5.7, 23.24], [1.9, 3.8, 24.4], [0.01, 5.76, 27.19], [0.04, 3.76, 28.13], [1.9, 5.76, 28.32], [-5.67, 7.51, 29.22], [-3.8, 1.9, 7.65], [-0.01, 7.6, 8.81], [-1.9, 1.9, 8.81], [1.89, 7.6, 9.96], [0.0, 9.49, 12.55], [0.0, 7.59, 13.7], [-1.9, 1.9, 13.7], [1.9, 7.59, 14.86], [0.0, 9.49, 17.32], [0.0, 7.59, 18.47], [-1.9, 1.9, 18.47], [1.9, 7.59, 19.63], [0.0, 9.49, 22.09], [0.0, 7.59, 23.24], [-1.9, 1.9, 23.24], [1.9, 7.59, 24.4], [-0.11, 9.45, 27.06], [0.01, 7.68, 28.49], [-1.89, 1.9, 28.04], [2.0, 7.7, 29.32], [1.83, 7.97, 52.59], [-5.6, 7.41, 52.46], [0.11, 5.73, 52.8], [-4.35, 9.63, 50.71], [-0.12, 2.23, 50.76], [-3.47, 6.08, 50.56], [0.08, 9.17, 50.49], [-0.15, 5.99, 49.28], [-5.68, 4.03, 49.02], [-1.89, 2.1, 49.32], [-3.86, 7.89, 49.32], [2.39, 8.06, 47.87], [-5.59, 7.39, 47.96], [-2.36, 3.85, 47.97], [-2.18, 8.37, 47.89], [-3.21, 6.01, 45.84], [-4.44, 9.69, 45.84], [0.03, 9.13, 45.84], [-0.08, 2.77, 45.84], [-5.73, 4.05, 45.84], [-0.03, 5.95, 45.84], [-2.49, 3.84, 43.75], [-2.14, 8.41, 43.75], [2.44, 8.06, 43.75], [-5.52, 7.29, 43.75], [-5.72, 4.05, 42.4], [-0.03, 5.95, 42.4], [-3.83, 7.85, 42.4], [-1.93, 2.15, 42.4], [-3.26, 6.16, 41.05], [0.18, 9.18, 41.04], [-4.39, 9.54, 41.04], [-0.24, 2.72, 41.04], [2.49, 7.9, 38.95], [-2.55, 4.0, 38.95], [-5.67, 7.23, 38.95], [-1.98, 8.47, 38.95], [-0.03, 5.95, 38.95], [-5.72, 4.05, 38.95], [-4.42, 9.53, 36.91], [-0.26, 2.7, 36.92], [-3.27, 6.21, 36.85], [0.22, 9.11, 36.84], [-0.12, 5.94, 35.67], [-5.7, 4.0, 35.76], [-1.88, 2.11, 35.46], [-3.85, 7.91, 35.45], [2.77, 8.09, 34.1], [-5.65, 7.44, 34.14], [-2.42, 3.9, 34.27], [-2.21, 8.67, 34.17], [-4.48, 9.5, 32.09], [-0.33, 2.93, 32.2], [0.05, 5.86, 31.39]], "largest_force_eV_per_A": 0.072}, "notes_on_the_results": {"warnings": ["r²SCAN all but closes SnO's gap, so its edges are less sure.", "Ba₃TiS₅'s bare levels, and so the dipole, are those of its partly filled plane, and may be far from a real surface's. So may the line-up, where the crystals hardly bond.", "The crystals have begun to react or mix, and the values include that. These atoms have lost at least half of their shortest bonds to their own crystal, and are bonded to the other: 1 Sn of SnO (from O to S)."]}, "run_times": ["structure search with the learned potential PET-MAD and D3 (154 atoms): 366 s on 16 vCPUs (AMD EPYC).", "r²SCAN+rVV10 potentials and edges of a bulk crystal in our DFT code, 2 runs (4 to 18 atoms): 7 to 9 s each on 16 vCPUs (AMD EPYC, Intel Xeon).", "HSE06 band edges of a bulk crystal in our DFT code, 2 runs (4 to 18 atoms): 8 to 25 s each on 16 vCPUs (AMD EPYC, Intel Xeon).", "r²SCAN+rVV10 relaxation of a slab in our DFT code, 3 runs (54 to 154 atoms): 45 to 211 s each on 16 vCPUs (Intel Xeon).", "r²SCAN+rVV10 single point of a slab in our DFT code (154 atoms): 172 s on 60 vCPUs (AMD EPYC).", "r²SCAN+rVV10 single point of a slab in our DFT code, 2 runs (54 to 100 atoms): 71 to 130 s each on 16 vCPUs (AMD EPYC, Intel Xeon)."]}